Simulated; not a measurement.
{"material": "I4/mmm RbAgO(100) on P-4m2 AlInP₂(100) [zincblende (110)]", "family": "junctions of semiconductors and insulators", "design": {"substrate": "AlInP2", "film": "RbAgO", "fit": 1}, "method": "One abrupt interface between two stoichiometric slabs in vacuum, at 0 K, with the film strained to the substrate. Indices are on the axes of each space group's standard setting. Each crystal was relaxed beforehand in r²SCAN+rVV10 in VASP. The learned potential PET-MAD ranked its faces and endings, and with D3 chose the arrangement, and but for magnetic metals and some other magnets set the film's thinning and inner displacements and each slab's far face, which DFT holds as they are. r²SCAN+rVV10 in our DFT code (PAW, 480 eV, dipole correction) relaxed up to 6 Å on each side of the interface, and the same atoms of each slab alone, for up to three pairs of endings. The values are those of the pair with the highest work of separation less the cost of its two cuts, which is the potential's less what the bare slabs gain in DFT. Band edges are those of the unstrained bulk crystals in HSE06, plus any spin–orbit shift from r²SCAN in VASP, lined up by the atoms' potentials in each slab's middle, and followed to the interface along any field there.", "check_against_measurements": {"summary": "The valence offsets were compared with published measurements on 103 pairs, whatever face was measured, and the conduction offsets on 40, many of them derived from measured gaps. They were 0.91 and 0.93 eV off (root mean square). Half of the valence offsets were within 0.38 eV, but 19 missed by over 1 eV, and the worst by 3.9 eV. Sorted afterwards, those with a face that is said to be made neutral by a partly filled plane, or with a warning of a field, did no better than predicting no change, and those with a gap of over 6 eV were about 1.2 eV off. The work and the dipole are unchecked. About a fifth of the library was added after this comparison: most of its magnets, ordered alloys and semimetals, every crystal of over 24 atoms, and those with Pr, Nd or a noble gas.", "properties": {"valence offset": {"bar": "missed, with a mean error in a change of 0.92 eV, against a bar of 0.35 and 1.76 for predicting no change", "least_change_taken_as_resolved": "0.95 eV"}, "conduction offset": {"bar": "missed, with a mean error in a change of 0.70 eV, against a bar of 0.35 and 1.42 for predicting no change", "least_change_taken_as_resolved": "0.95 eV"}}}, "known_limit": "Our DFT code often warns that a k-mesh, which is shifted off Γ, lacks the crystal's symmetry. For 107 bulk crystals with that warning, the HSE06 gaps were within 0.1 eV of VASP's. Its effect on the slabs is untested.", "warnings": ["Under this face, AlInP₂'s ordered cell has planes with unlike shares of In and Al, where a random alloy's are alike. So its bare levels and the values belong to this ordering and ending, and needn't be the alloy's.", "AlInP₂ is a small ordered cell, which stands for a crystal whose mixed atoms are usually disordered. Its gap and band edges may differ from a random one's by a few tenths of an eV.", "Nothing tests how far the two crystals would react in time, or whether this interface could be grown. Other faces, endings or oxygen contents can give very different values."], "caution": "Some of these results are doubtful; see the notes after them.", "substrate": {"formula": "AlInP2", "space_group": "P-4m2", "lattice_lengths_A": [4.0, 4.0, 5.688], "face": "(100)", "cells_in_the_ending": 1, "outer_planes_before_relaxing": "AlP, InP at 2.0 Å", "on_the_relaxed_bare_face": "each element's outermost atom lies at a depth of 0.0 Å for P, 0.7 Å for Al and 2.1 Å for In", "hse06_gap_eV": 2.19, "r2scan_rvv10_gap_without_spin_orbit_coupling_eV": 1.84, "spin_orbit_coupling_included": true, "bare_ionisation_energy_eV": 5.94, "bare_electron_affinity_eV": 3.76}, "film": {"formula": "RbAgO", "space_group": "I4/mmm", "lattice_lengths_A": [9.968, 9.968, 5.746], "face": "(100)", "cells_in_the_ending": 1, "outer_planes_before_relaxing": "RbO, Ag₂ at 1.7 Å", "on_the_relaxed_bare_face": "each element's outermost atom lies at a depth of 0.0 Å for Rb, 0.4 Å for O and 1.8 Å for Ag", "note": "The lattice lengths are the unstrained crystal's, and the bare levels the strained film's.", "hse06_gap_eV": 2.88, "r2scan_rvv10_gap_without_spin_orbit_coupling_eV": 1.83, "spin_orbit_coupling_included": true, "bare_ionisation_energy_eV": 3.93, "bare_electron_affinity_eV": 1.05}, "fit": "2 cells of RbAgO(100) on 5 of AlInP₂(100), with [001] along [001], in 113.7 Å² and 196 atoms; the film is strained by +0.3% and −1.0% in the plane and +0.2% along its normal", "values": {"valence_offset_eV": -0.67, "conduction_offset_eV": 0.02, "work_of_separation_J_per_m2": 0.98, "shortest_distance_across_A": 1.73, "interface_dipole_eV": -2.69, "alignment": "between types I and II, as the two conduction edges are nearly level"}, "standard_errors": {}, "definitions": {"valence_offset_eV": "The film's valence edge less the substrate's.", "conduction_offset_eV": "The film's conduction edge less the substrate's.", "work_of_separation_J_per_m2": "The energy to part the interface into two relaxed slabs, with the film still strained.", "shortest_distance_across_A": "The shortest distance between an atom of the substrate and one of the film.", "interface_dipole_eV": "How far joining raises the film's levels against the substrate's, from where a common vacuum level puts them."}, "search": ["the learned potential PET-MAD, with D3's dispersion, relaxed 32 placings of 2 pairs of endings, and has a work of separation of 1.04 J/m² for this one", "AlInP₂ ends, before relaxing and in one cell of its face, in AlP, InP at 2.0 Å", "RbAgO ends, before relaxing and in one cell of its face, in RbO, Ag₂ at 1.7 Å", "AlInP₂'s indices are on its ordered cell's axes, and its (100) is the (110) face of its parent zincblende"], "other_endings": ["in the same DFT with AlInP₂ ending in InP, AlP at 2.0 Å, which ranks 0.38 J/m² behind: valence offset −0.75 eV, conduction offset −0.06 eV, dipole −2.60 eV and work of separation 0.60 J/m², with a bare ionisation energy of 5.78 eV for AlInP₂ and O–In nearest across (its joined cell's furthest atom, of Rb, moved 2.10 Å; less sure, for a rearranged joined cell)"], "bonding": "shortest distance across 1.73 Å (O–Al, the film's atom first); contacts within 1.17 times their covalent radii and 0.7 Å of both atoms' shortest: O–Al 1.8 per nm² at 1.73 Å, Ag–P 1.8 per nm² at 2.46–2.48 Å, Ag–Al 1.8 per nm² at 2.70–2.73 Å, Rb–P 2.6 per nm² at 3.67–3.75 Å", "structure": {"cell_A": [[0.0, 5.688, 0.0], [-19.998, 0.0, 0.0], [0.0, 0.0, 53.76]], "symbols": "In P Al P In P Al P In P Al P In P Al P In P Al P In P Al P In P Al P In P Al P In P Al P In P Al P In P Al P In P Al P In P Al P In P Al P In P Al P In P Al P In P Al P In P Al P In P Al P In P Al P In P Al P In P Al P In P Al P In P Al P In P Al P Rb O Ag Ag Rb Rb O O Ag Ag Rb O O Rb Ag Ag Rb Rb O O Ag Ag Rb O O Rb Ag Ag Rb Rb O O Ag Ag Rb O O Rb Ag Ag Rb Rb O O Ag Ag O Rb Rb O Ag Ag Rb Rb O O Ag Ag Rb O O Rb Ag Ag Rb Rb O O Ag Ag Rb O O Rb Ag Ag Rb Rb O O Ag Ag Rb O O Rb Ag Ag Rb Rb O O Ag Ag O Rb", "substrate_atoms": 100, "positions_from_the_learned_potential_A": [[-16.0, 5.27, 7.43], [-14.0, 3.94, 6.85], [-14.0, 2.82, 8.94], [-16.0, 1.53, 8.98], [-16.0, 5.67, 11.03], [-14.0, 4.11, 10.98], [-14.0, 2.84, 12.99], [-16.0, 1.55, 12.99], [-16.0, 0.0, 14.99], [-14.0, 4.14, 14.99], [-14.0, 2.84, 16.99], [-16.0, 1.55, 16.99], [-16.0, 0.0, 18.99], [-14.0, 4.14, 18.99], [-14.0, 2.82, 20.95], [-16.0, 1.52, 21.02], [-16.0, 0.04, 23.09], [-14.05, 4.14, 22.91], [-14.05, 2.51, 24.57], [-16.0, 1.43, 25.26], [-12.0, 5.27, 7.43], [-10.0, 3.94, 6.85], [-10.0, 2.82, 8.94], [-12.0, 1.53, 8.98], [-12.0, 5.67, 11.03], [-10.0, 4.11, 10.98], [-10.0, 2.84, 12.99], [-12.0, 1.55, 12.99], [-12.0, 0.0, 14.99], [-10.0, 4.14, 14.99], [-10.0, 2.84, 16.99], [-12.0, 1.55, 16.99], [-12.0, 0.0, 18.99], [-10.0, 4.14, 18.99], [-9.97, 2.82, 20.97], [-12.0, 1.54, 21.01], [-12.0, 5.61, 22.97], [-9.97, 4.15, 22.91], [-10.03, 2.83, 24.86], [-12.02, 1.45, 25.01], [-8.01, 5.27, 7.43], [-6.0, 3.94, 6.85], [-6.0, 2.82, 8.94], [-8.0, 1.53, 8.98], [-8.0, 5.67, 11.03], [-6.0, 4.11, 10.98], [-6.0, 2.84, 12.99], [-8.0, 1.55, 12.99], [-8.0, 0.0, 14.99], [-6.0, 4.14, 14.99], [-6.0, 2.84, 16.99], [-8.0, 1.55, 16.99], [-8.0, 0.0, 18.99], [-6.0, 4.14, 18.99], [-6.0, 2.85, 21.0], [-7.98, 1.52, 21.04], [-8.01, 0.05, 23.17], [-6.0, 4.17, 22.99], [-6.0, 2.49, 24.63], [-8.01, 1.5, 25.28], [-4.01, 5.27, 7.43], [-2.0, 3.94, 6.85], [-2.0, 2.82, 8.94], [-4.0, 1.53, 8.98], [-4.0, 5.67, 11.03], [-2.0, 4.11, 10.98], [-2.0, 2.84, 12.99], [-4.0, 1.55, 12.99], [-4.0, 0.0, 14.99], [-2.0, 4.14, 14.99], [-2.0, 2.84, 16.99], [-4.0, 1.55, 16.99], [-4.0, 0.0, 18.99], [-2.0, 4.14, 18.99], [-2.03, 2.82, 20.96], [-4.02, 1.52, 21.03], [-3.98, 0.05, 23.16], [-2.03, 4.15, 22.9], [-1.95, 2.85, 24.86], [-3.96, 1.52, 25.26], [-0.01, 5.27, 7.43], [-18.0, 3.94, 6.85], [-18.0, 2.82, 8.94], [-0.0, 1.53, 8.98], [-20.0, 5.67, 11.03], [-18.0, 4.11, 10.98], [-18.0, 2.84, 12.99], [0.0, 1.55, 12.99], [0.0, 0.0, 14.99], [-18.0, 4.14, 14.99], [-18.0, 2.84, 16.99], [0.0, 1.55, 16.99], [0.0, 0.0, 18.99], [-18.0, 4.14, 18.99], [-17.99, 2.82, 20.95], [-20.0, 1.55, 21.0], [-0.0, 5.61, 22.96], [-17.95, 4.15, 22.92], [-17.95, 2.52, 24.58], [-19.97, 1.45, 25.01], [-16.06, 3.18, 46.91], [-16.05, 0.35, 46.54], [-17.51, 0.35, 45.13], [-14.58, 0.32, 45.13], [-12.91, 3.15, 43.69], [-19.21, 3.19, 43.7], [-18.93, 0.35, 43.67], [-13.17, 0.3, 43.66], [-14.59, 0.31, 42.21], [-17.51, 0.34, 42.21], [-1.05, 0.33, 41.94], [-1.06, 3.17, 41.63], [-16.05, 0.33, 40.77], [-16.06, 3.17, 40.6], [-12.52, 3.2, 40.19], [-19.59, 3.15, 40.18], [-17.9, 0.3, 38.74], [-14.21, 0.35, 38.74], [-13.96, 3.21, 38.74], [-18.14, 3.13, 38.74], [-19.59, 3.15, 37.29], [-12.51, 3.19, 37.29], [-16.05, 3.17, 36.87], [-16.05, 0.33, 36.62], [-11.05, 3.17, 35.86], [-11.06, 0.33, 35.61], [-17.52, 0.36, 35.19], [-14.59, 0.31, 35.19], [-12.9, 3.15, 33.74], [-19.21, 3.2, 33.74], [-18.96, 0.37, 33.74], [-13.14, 0.29, 33.74], [-14.59, 0.31, 32.29], [-17.51, 0.35, 32.3], [-1.04, 0.35, 31.95], [-1.0, 3.18, 31.64], [-16.05, 0.4, 30.82], [-16.04, 3.3, 30.27], [-12.4, 3.31, 30.07], [-19.69, 3.33, 30.07], [-17.73, 0.51, 28.48], [-14.37, 0.53, 28.5], [-13.69, 3.6, 28.54], [-18.34, 3.55, 28.57], [-19.3, 2.98, 26.81], [-12.75, 2.93, 26.81], [-1.62, 3.85, 26.22], [-1.23, 0.24, 27.71], [-6.06, 3.18, 46.91], [-6.05, 0.35, 46.54], [-7.52, 0.35, 45.13], [-4.58, 0.32, 45.13], [-2.91, 3.15, 43.69], [-9.21, 3.19, 43.7], [-8.93, 0.35, 43.67], [-3.17, 0.3, 43.66], [-4.59, 0.31, 42.21], [-7.51, 0.34, 42.21], [-11.05, 0.33, 41.94], [-11.06, 3.17, 41.63], [-6.05, 0.33, 40.77], [-6.06, 3.17, 40.6], [-2.52, 3.2, 40.19], [-9.59, 3.15, 40.18], [-7.9, 0.3, 38.74], [-4.21, 0.35, 38.74], [-3.96, 3.21, 38.74], [-8.14, 3.13, 38.74], [-9.59, 3.15, 37.29], [-2.52, 3.19, 37.29], [-6.05, 3.17, 36.87], [-6.06, 0.33, 36.62], [-1.05, 3.17, 35.86], [-1.06, 0.33, 35.61], [-7.52, 0.36, 35.19], [-4.59, 0.31, 35.19], [-2.9, 3.15, 33.74], [-9.21, 3.2, 33.74], [-8.96, 0.37, 33.74], [-3.14, 0.29, 33.74], [-4.59, 0.31, 32.29], [-7.51, 0.35, 32.3], [-11.07, 0.29, 31.96], [-11.13, 3.13, 31.66], [-6.05, 0.26, 30.89], [-6.06, 3.11, 31.04], [-2.6, 3.13, 30.36], [-9.54, 2.94, 30.39], [-7.66, 0.05, 28.76], [-4.52, 0.35, 28.68], [-4.23, 3.04, 29.17], [-7.91, 2.71, 29.22], [-9.01, 3.05, 27.58], [-3.07, 3.26, 27.55], [-10.36, 3.83, 26.23], [-10.92, 0.11, 27.74]], "relaxed_positions_A": [[-16.0, 5.27, 7.43], [-14.0, 3.94, 6.85], [-14.0, 2.82, 8.94], [-16.0, 1.53, 8.98], [-16.0, 5.67, 11.03], [-14.0, 4.11, 10.98], [-14.0, 2.84, 12.99], [-16.0, 1.55, 12.99], [-16.0, 0.0, 14.99], [-14.0, 4.14, 14.99], [-14.0, 2.84, 16.99], [-16.0, 1.55, 16.99], [-16.0, 0.0, 18.99], [-14.0, 4.14, 18.99], [-14.01, 2.82, 20.95], [-16.0, 1.52, 21.03], [-16.0, 0.03, 23.1], [-14.04, 4.14, 22.93], [-14.04, 2.49, 24.58], [-16.0, 1.42, 25.28], [-12.0, 5.27, 7.43], [-10.0, 3.94, 6.85], [-10.0, 2.82, 8.94], [-12.0, 1.53, 8.98], [-12.0, 5.67, 11.03], [-10.0, 4.11, 10.98], [-10.0, 2.84, 12.99], [-12.0, 1.55, 12.99], [-12.0, 0.0, 14.99], [-10.0, 4.14, 14.99], [-10.0, 2.84, 16.99], [-12.0, 1.55, 16.99], [-12.0, 0.0, 18.99], [-10.0, 4.14, 18.99], [-9.97, 2.82, 20.97], [-12.0, 1.54, 21.01], [-11.99, 5.61, 22.98], [-9.96, 4.15, 22.91], [-10.04, 2.83, 24.87], [-12.02, 1.43, 25.04], [-8.01, 5.27, 7.43], [-6.0, 3.94, 6.85], [-6.0, 2.82, 8.94], [-8.0, 1.53, 8.98], [-8.0, 5.67, 11.03], [-6.0, 4.11, 10.98], [-6.0, 2.84, 12.99], [-8.0, 1.55, 12.99], [-8.0, 0.0, 14.99], [-6.0, 4.14, 14.99], [-6.0, 2.84, 16.99], [-8.0, 1.55, 16.99], [-8.0, 0.0, 18.99], [-6.0, 4.14, 18.99], [-6.0, 2.85, 21.0], [-7.98, 1.52, 21.04], [-8.0, 0.05, 23.17], [-6.0, 4.16, 23.0], [-5.99, 2.47, 24.64], [-8.03, 1.5, 25.29], [-4.01, 5.27, 7.43], [-2.0, 3.94, 6.85], [-2.0, 2.82, 8.94], [-4.0, 1.53, 8.98], [-4.0, 5.67, 11.03], [-2.0, 4.11, 10.98], [-2.0, 2.84, 12.99], [-4.0, 1.55, 12.99], [-4.0, 0.0, 14.99], [-2.0, 4.14, 14.99], [-2.0, 2.84, 16.99], [-4.0, 1.55, 16.99], [-4.0, 0.0, 18.99], [-2.0, 4.14, 18.99], [-2.03, 2.82, 20.96], [-4.02, 1.52, 21.04], [-3.99, 0.05, 23.17], [-2.03, 4.15, 22.91], [-1.94, 2.84, 24.86], [-3.95, 1.51, 25.28], [-0.01, 5.27, 7.43], [-18.0, 3.94, 6.85], [-18.0, 2.82, 8.94], [-0.0, 1.53, 8.98], [-20.0, 5.67, 11.03], [-18.0, 4.11, 10.98], [-18.0, 2.84, 12.99], [0.0, 1.55, 12.99], [0.0, 0.0, 14.99], [-18.0, 4.14, 14.99], [-18.0, 2.84, 16.99], [0.0, 1.55, 16.99], [0.0, 0.0, 18.99], [-18.0, 4.14, 18.99], [-17.99, 2.82, 20.95], [-20.0, 1.54, 21.01], [-0.01, 5.62, 22.98], [-17.96, 4.14, 22.94], [-17.95, 2.5, 24.59], [-19.96, 1.43, 25.05], [-16.06, 3.19, 46.91], [-16.05, 0.36, 46.54], [-17.52, 0.36, 45.13], [-14.58, 0.33, 45.13], [-12.91, 3.16, 43.69], [-19.22, 3.2, 43.7], [-18.94, 0.36, 43.67], [-13.17, 0.31, 43.66], [-14.6, 0.32, 42.21], [-17.51, 0.35, 42.21], [-1.05, 0.34, 41.94], [-1.06, 3.18, 41.63], [-16.06, 0.34, 40.77], [-16.06, 3.18, 40.6], [-12.52, 3.21, 40.19], [-19.6, 3.16, 40.18], [-17.91, 0.31, 38.74], [-14.21, 0.36, 38.73], [-13.97, 3.22, 38.74], [-18.15, 3.14, 38.73], [-19.6, 3.16, 37.29], [-12.52, 3.2, 37.29], [-16.06, 3.18, 36.87], [-16.06, 0.34, 36.62], [-11.06, 3.18, 35.85], [-11.06, 0.33, 35.61], [-17.52, 0.37, 35.19], [-14.6, 0.31, 35.19], [-12.91, 3.15, 33.74], [-19.21, 3.21, 33.74], [-18.97, 0.38, 33.74], [-13.15, 0.3, 33.74], [-14.6, 0.32, 32.29], [-17.52, 0.36, 32.29], [-1.04, 0.35, 31.93], [-0.97, 3.18, 31.63], [-16.06, 0.42, 30.83], [-16.04, 3.31, 30.27], [-12.4, 3.31, 30.06], [-19.68, 3.33, 30.05], [-17.74, 0.54, 28.48], [-14.37, 0.55, 28.5], [-13.71, 3.61, 28.55], [-18.32, 3.56, 28.58], [-19.38, 3.03, 26.85], [-12.66, 2.96, 26.86], [-1.6, 3.84, 26.24], [-1.24, 0.25, 27.73], [-6.06, 3.19, 46.91], [-6.05, 0.36, 46.54], [-7.52, 0.36, 45.13], [-4.59, 0.33, 45.13], [-2.91, 3.16, 43.69], [-9.22, 3.2, 43.7], [-8.94, 0.36, 43.67], [-3.17, 0.31, 43.66], [-4.6, 0.32, 42.21], [-7.51, 0.35, 42.21], [-11.05, 0.34, 41.94], [-11.06, 3.18, 41.63], [-6.06, 0.34, 40.77], [-6.06, 3.18, 40.6], [-2.53, 3.21, 40.19], [-9.6, 3.16, 40.18], [-7.91, 0.31, 38.74], [-4.21, 0.36, 38.73], [-3.97, 3.22, 38.74], [-8.15, 3.14, 38.73], [-9.6, 3.16, 37.29], [-2.52, 3.2, 37.29], [-6.06, 3.18, 36.87], [-6.06, 0.34, 36.62], [-1.06, 3.18, 35.85], [-1.06, 0.33, 35.61], [-7.53, 0.37, 35.19], [-4.6, 0.31, 35.19], [-2.91, 3.15, 33.74], [-9.21, 3.21, 33.74], [-8.97, 0.38, 33.74], [-3.15, 0.3, 33.74], [-4.6, 0.32, 32.29], [-7.52, 0.36, 32.29], [-11.08, 0.29, 31.94], [-11.15, 3.13, 31.66], [-6.06, 0.27, 30.89], [-6.06, 3.12, 31.06], [-2.59, 3.15, 30.38], [-9.54, 2.94, 30.41], [-7.66, 0.05, 28.77], [-4.51, 0.39, 28.73], [-4.23, 3.09, 29.21], [-7.92, 2.72, 29.25], [-9.07, 3.06, 27.62], [-3.04, 3.28, 27.59], [-10.39, 3.82, 26.24], [-10.91, 0.12, 27.78]], "largest_force_eV_per_A": 0.042}, "notes_on_the_results": {"warnings": ["The joined cell has rearranged, moving an atom of Rb in RbAgO by 2.2 Å, and another search could end elsewhere.", "The crystals have begun to react or mix, and the values include that. These atoms have lost at least half of their shortest bonds to their own crystal, and are bonded to the other: 1 Rb of RbAgO (from O to P)."]}, "run_times": ["structure search with the learned potential PET-MAD and D3 (196 atoms): 605 s on 16 vCPUs (AMD EPYC).", "r²SCAN+rVV10 potentials and edges of a bulk crystal in our DFT code, 2 runs (4 to 12 atoms): 5 to 6 s each on 16 vCPUs (AMD EPYC).", "HSE06 band edges of a bulk crystal in our DFT code, 2 runs (4 to 12 atoms): 7 to 18 s each on 16 vCPUs (AMD EPYC).", "r²SCAN+rVV10 relaxation of a slab in our DFT code, 5 runs (96 to 196 atoms): 57 to 869 s each on 16 vCPUs (Intel Xeon).", "r²SCAN+rVV10 single point of a slab in our DFT code, 5 runs (96 to 196 atoms): 53 to 442 s each on 16 vCPUs (Intel Xeon)."]}